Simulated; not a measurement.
{"formula": "FrAgPS3", "space_group": "C2/m", "property": "band gap", "method": {"name": "HSE06, without phonons or spin–orbit coupling, but for the values that name the coupling", "program": "dft", "known_error": "In our tests on 80 compounds of Cu or Ag, HSE06 missed the measured gap by 0.35 eV on average, and was usually too narrow."}, "notes": ["The change that spin–orbit coupling makes to the gap is from HSE06 made self-consistent with it.", "Coordinates of k are in the reciprocal axes of the conventional cell.", "The remaining notes are on the crystal's structure and ground state.", "Nearly all the compounds of Fr from which the hull is built are copies of like elements' compounds, so a missing competing phase is likelier than usual."], "structure": {"cell": {"a": 12.738, "b": 7.204, "c": 7.921, "beta": 108.91}, "sites": [["Fr", "4i", 0.1952, 0, 0.7229], ["Ag", "4g", 0, 0.2653, 0], ["P", "4i", 0.4811, 0, 0.3503], ["S", "4i", 0.3182, 0, 0.2266], ["S", "8j", 0.0615, 0.2625, 0.3146]], "relaxed_in": "r²SCAN+rVV10", "starting_structure": "a guess, made by putting other elements into another crystal's structure, with its cell estimated from like compounds, by learned potentials and a fit to DFT's volumes"}, "values": {"band_gap_eV": 3.08, "gap_type": "direct", "valence_top_at": "zone-boundary point k = (0, 0, 0.5)", "conduction_bottom_at": "zone-boundary point k = (0, 0, 0.5)", "least_direct_gap_eV": 3.08, "band_gap_with_spin_orbit_eV": 3.08, "least_direct_gap_with_spin_orbit_eV": 3.08}, "ground_state": {"method": "r²SCAN+rVV10", "program": "dft", "energy_above_hull_meV_per_atom": 0, "band_gap_eV": 2.36, "band_gap_with_spin_orbit_eV": 2.35, "magnetic_order": "none"}, "run_times": {"this_property": ["HSE06 single point with band energies (12 atoms, 30 k-points, bands at 4 k-points): 18 s on 32 vCPUs (Intel Xeon).", "HSE06 single point with band energies (12 atoms, 15 k-points, bands at 2 k-points): 6 s on 16 vCPUs (AMD EPYC).", "HSE06+SOC single point with band energies (12 atoms, 15 k-points, bands at 2 k-points): 5.2 min on 32 vCPUs (Intel Xeon).", "Together these used 3.0 vCPU-hours."]}}